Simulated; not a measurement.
{"material": "P31c Ge₃N₄(10-10) on P4/nmm LaOF(100)", "family": "junctions of semiconductors and insulators", "design": {"substrate": "LaOF", "film": "Ge3N4", "fit": 1}, "method": "One abrupt interface between two stoichiometric slabs in vacuum, at 0 K, with the film strained to the substrate. Indices are on the axes of each space group's standard setting. Each crystal was relaxed beforehand in r²SCAN+rVV10 in VASP. The learned potential PET-MAD ranked its faces and endings, and with D3 chose the arrangement, and but for magnetic metals and some other magnets set the film's thinning and inner displacements and each slab's far face, which DFT holds as they are. r²SCAN+rVV10 in our DFT code (PAW, 480 eV, dipole correction) relaxed up to 6 Å on each side of the interface, and the same atoms of each slab alone, for up to three pairs of endings. The values are those of the pair with the highest work of separation less the cost of its two cuts, which is the potential's less what the bare slabs gain in DFT. Band edges are those of the unstrained bulk crystals in HSE06, plus any spin–orbit shift from r²SCAN in VASP, lined up by the atoms' potentials in each slab's middle, and followed to the interface along any field there.", "check_against_measurements": {"summary": "The valence offsets were compared with published measurements on 103 pairs, whatever face was measured, and the conduction offsets on 40, many of them derived from measured gaps. They were 0.91 and 0.93 eV off (root mean square). Half of the valence offsets were within 0.38 eV, but 19 missed by over 1 eV, and the worst by 3.9 eV. Sorted afterwards, those with a face that is said to be made neutral by a partly filled plane, or with a warning of a field, did no better than predicting no change, and those with a gap of over 6 eV were about 1.2 eV off. The work and the dipole are unchecked. About a fifth of the library was added after this comparison: most of its magnets, ordered alloys and semimetals, every crystal of over 24 atoms, and those with Pr, Nd or a noble gas.", "properties": {"valence offset": {"bar": "missed, with a mean error in a change of 0.92 eV, against a bar of 0.35 and 1.76 for predicting no change", "least_change_taken_as_resolved": "0.95 eV"}, "conduction offset": {"bar": "missed, with a mean error in a change of 0.70 eV, against a bar of 0.35 and 1.42 for predicting no change", "least_change_taken_as_resolved": "0.95 eV"}}}, "warnings": ["Only those faces of Ge₃N₄ that have small cells were tried, so it may have one of lower energy.", "Nothing tests how far the two crystals would react in time, or whether this interface could be grown. Other faces, endings or oxygen contents can give very different values."], "caution": "Some of these results are doubtful; see the notes after them.", "substrate": {"formula": "LaOF", "space_group": "P4/nmm", "lattice_lengths_A": [4.059, 4.059, 5.797], "face": "(100)", "cells_in_the_ending": 1, "outer_planes_before_relaxing": "LaOF, LaOF at 2.0 Å", "on_the_relaxed_bare_face": "each element's outermost atom lies at a depth of 0.0 Å for O, 0.1 Å for F and 0.1 Å for La", "hse06_gap_eV": 6.39, "r2scan_rvv10_gap_without_spin_orbit_coupling_eV": 5.02, "spin_orbit_coupling_included": true, "bare_ionisation_energy_eV": 5.82, "bare_electron_affinity_eV": -0.57}, "film": {"formula": "Ge3N4", "space_group": "P31c", "lattice_lengths_A": [8.207, 8.207, 5.936], "face": "(10-10)", "cells_in_the_ending": 1, "outer_planes_before_relaxing": "Ge, GeN at 0.7 Å, N₄ at 1.3 Å, Ge at 1.8 Å (the cut goes through a plane of Ge₂, and leaves it partly filled, with Ge)", "on_the_relaxed_bare_face": "each element's outermost atom lies at a depth of 0.0 Å for Ge and 0.1 Å for N", "note": "The lattice lengths are the unstrained crystal's, and the bare levels the strained film's.", "hse06_gap_eV": 3.82, "r2scan_rvv10_gap_without_spin_orbit_coupling_eV": 2.77, "spin_orbit_coupling_included": true, "bare_ionisation_energy_eV": 6.5, "bare_electron_affinity_eV": 2.67}, "fit": "1 cell of Ge₃N₄(10-10) on 2 of LaOF(100), with [0001] along [001], in 47.1 Å² and 138 atoms; the film is strained by −1.1% and −2.3% in the plane and +1.2% along its normal", "values": {"valence_offset_eV": 0.71, "conduction_offset_eV": -1.86, "work_of_separation_J_per_m2": 1.89, "shortest_distance_across_A": 1.73, "interface_dipole_eV": 1.39, "alignment": "straddling (type I), with the lower conduction edge in Ge₃N₄ and the higher valence edge in Ge₃N₄"}, "standard_errors": {}, "definitions": {"valence_offset_eV": "The film's valence edge less the substrate's.", "conduction_offset_eV": "The film's conduction edge less the substrate's.", "work_of_separation_J_per_m2": "The energy to part the interface into two relaxed slabs, with the film still strained.", "shortest_distance_across_A": "The shortest distance between an atom of the substrate and one of the film.", "interface_dipole_eV": "How far joining raises the film's levels against the substrate's, from where a common vacuum level puts them."}, "search": ["the learned potential PET-MAD, with D3's dispersion, relaxed 32 placings, and has a work of separation of 1.93 J/m² for this one", "LaOF ends, before relaxing and in one cell of its face, in LaOF, LaOF at 2.0 Å", "Ge₃N₄ ends, before relaxing and in one cell of its face, in Ge, GeN at 0.7 Å, N₄ at 1.3 Å, Ge at 1.8 Å (the cut goes through a plane of Ge₂, and leaves it partly filled, with Ge)"], "other_endings": [], "bonding": "shortest distance across 1.73 Å (Ge–O, the film's atom first); contacts within 1.17 times their covalent radii and 0.7 Å of both atoms' shortest: Ge–O 2.1 per nm² at 1.73 Å, N–La 6.4 per nm² at 2.61–2.94 Å, Ge–La 2.1 per nm² at 3.22 Å", "structure": {"cell_A": [[0.0, 5.797, 0.0], [-8.117, 0.0, 0.0], [0.0, 0.0, 53.76]], "symbols": "La O F La O F La O F La O F La O F La O F La O F La O F La O F La O F La O F La O F La O F La O F La O F La O F La O F La O F Ge Ge N N N N N Ge Ge Ge Ge N N N N N N Ge Ge Ge Ge N N N N N Ge Ge Ge Ge N N N N N Ge Ge Ge Ge N N N N N N Ge Ge Ge Ge N N N N N Ge Ge Ge Ge N N N N N Ge Ge Ge Ge N N N N N N Ge Ge Ge Ge N N N N N Ge Ge", "substrate_atoms": 54, "positions_from_the_learned_potential_A": [[-2.03, 1.3, 7.52], [-4.05, 0.12, 7.43], [-4.05, 2.89, 7.5], [-4.06, 4.57, 9.36], [-2.03, 0.05, 9.43], [-2.03, 2.91, 9.45], [-2.03, 1.25, 11.51], [-4.06, 5.79, 11.48], [-4.06, 2.9, 11.48], [-4.06, 4.54, 13.52], [-2.03, 0.0, 13.52], [-2.03, 2.9, 13.52], [-2.03, 1.25, 15.55], [-4.06, 0.0, 15.55], [-4.06, 2.9, 15.55], [-4.06, 4.54, 17.58], [-2.03, 0.0, 17.58], [-2.03, 2.9, 17.58], [-2.03, 1.25, 19.57], [-4.09, 5.75, 19.61], [-4.04, 2.88, 19.6], [-4.1, 4.47, 21.64], [-2.09, 0.06, 21.56], [-2.02, 2.95, 21.55], [-1.99, 1.33, 23.44], [-3.37, 5.13, 23.91], [-4.25, 2.35, 23.25], [-6.09, 1.3, 7.52], [-8.11, 0.12, 7.43], [-8.11, 2.89, 7.5], [-0.0, 4.57, 9.36], [-6.09, 0.05, 9.43], [-6.09, 2.91, 9.45], [-6.09, 1.25, 11.51], [-0.0, 5.79, 11.48], [-8.12, 2.9, 11.48], [0.0, 4.54, 13.52], [-6.09, 0.0, 13.52], [-6.09, 2.9, 13.52], [-6.09, 1.25, 15.55], [0.0, 0.0, 15.55], [0.0, 2.9, 15.55], [0.0, 4.54, 17.58], [-6.09, 0.0, 17.58], [-6.09, 2.9, 17.58], [-6.08, 1.25, 19.67], [-8.08, 0.01, 19.64], [-0.03, 2.89, 19.56], [-8.08, 4.6, 21.69], [-5.98, 0.05, 21.86], [-6.16, 3.0, 21.48], [-6.38, 1.3, 24.03], [-0.09, 0.11, 23.6], [-0.0, 2.83, 23.39], [-2.95, 1.55, 46.33], [-1.24, 4.57, 45.54], [-2.65, 5.56, 46.09], [-1.95, 2.81, 45.58], [-7.75, 5.12, 45.83], [-4.63, 1.34, 45.61], [-5.26, 4.17, 45.22], [-4.13, 5.47, 44.95], [-5.05, 2.59, 44.37], [-1.99, 2.63, 43.69], [-6.93, 4.51, 44.35], [-6.69, 2.76, 43.62], [-1.14, 4.23, 43.56], [-3.66, 5.55, 43.16], [-3.7, 2.61, 43.12], [-1.09, 1.23, 43.09], [-6.58, 5.7, 42.95], [-7.46, 1.48, 42.6], [-1.95, 5.51, 42.56], [-5.05, 5.49, 41.99], [-3.99, 2.59, 41.35], [-4.95, 1.15, 40.89], [-4.95, 4.05, 40.87], [-7.71, 1.82, 40.78], [-1.89, 5.63, 40.72], [-2.45, 2.74, 40.4], [-1.24, 1.43, 40.09], [-6.3, 1.43, 39.68], [-2.24, 4.33, 39.5], [-5.29, 4.32, 39.09], [-6.5, 5.64, 38.78], [-5.95, 2.73, 38.45], [-3.65, 4.72, 38.39], [-0.89, 1.15, 38.3], [-0.89, 4.04, 38.28], [-8.04, 5.49, 37.8], [-0.98, 2.58, 37.19], [-6.01, 2.58, 36.63], [-3.43, 4.33, 36.61], [-2.57, 2.74, 36.31], [-5.13, 4.05, 36.01], [-7.72, 5.49, 35.99], [-7.72, 2.59, 35.99], [-5.13, 1.15, 35.97], [-2.57, 5.64, 35.67], [-3.42, 1.44, 35.37], [-6.01, 5.48, 35.35], [-0.99, 5.48, 34.79], [-8.04, 2.59, 34.18], [-0.89, 1.15, 33.7], [-0.89, 4.05, 33.68], [-3.65, 1.82, 33.59], [-5.95, 5.63, 33.52], [-6.51, 2.74, 33.2], [-5.29, 1.43, 32.89], [-2.24, 1.43, 32.48], [-6.3, 4.33, 32.3], [-1.23, 4.32, 31.89], [-2.44, 5.64, 31.58], [-1.89, 2.73, 31.26], [-7.7, 4.72, 31.19], [-4.95, 1.15, 31.1], [-4.95, 4.04, 31.08], [-3.99, 5.49, 30.64], [-5.04, 2.59, 30.0], [-1.94, 2.62, 29.44], [-7.46, 4.38, 29.39], [-6.56, 2.81, 29.01], [-1.07, 4.11, 28.85], [-3.69, 5.51, 28.86], [-3.66, 2.63, 28.81], [-1.11, 1.33, 28.44], [-6.66, 5.65, 28.38], [-6.95, 1.57, 27.69], [-2.0, 5.51, 28.25], [-5.03, 5.47, 27.61], [-4.12, 2.6, 27.04], [-5.25, 1.26, 26.7], [-4.7, 4.21, 26.36], [-7.75, 1.97, 26.11], [-2.05, 5.74, 26.42], [-2.63, 2.74, 25.88], [-1.3, 1.68, 26.55], [-3.08, 4.55, 25.51]], "relaxed_positions_A": [[-2.03, 1.3, 7.52], [-4.05, 0.12, 7.43], [-4.05, 2.89, 7.5], [-4.06, 4.57, 9.36], [-2.03, 0.05, 9.43], [-2.03, 2.91, 9.45], [-2.03, 1.25, 11.51], [-4.06, 5.79, 11.48], [-4.06, 2.9, 11.48], [-4.06, 4.54, 13.52], [-2.03, 0.0, 13.52], [-2.03, 2.9, 13.52], [-2.03, 1.25, 15.55], [-4.06, 0.0, 15.55], [-4.06, 2.9, 15.55], [-4.06, 4.54, 17.58], [-2.03, 0.0, 17.58], [-2.03, 2.9, 17.58], [-2.03, 1.26, 19.56], [-4.1, 5.76, 19.62], [-4.05, 2.89, 19.61], [-4.1, 4.47, 21.63], [-2.09, 0.06, 21.56], [-2.03, 2.95, 21.55], [-2.0, 1.34, 23.43], [-3.4, 5.16, 23.91], [-4.25, 2.38, 23.27], [-6.09, 1.3, 7.52], [-8.11, 0.12, 7.43], [-8.11, 2.89, 7.5], [-0.0, 4.57, 9.36], [-6.09, 0.05, 9.43], [-6.09, 2.91, 9.45], [-6.09, 1.25, 11.51], [-0.0, 5.79, 11.48], [-8.12, 2.9, 11.48], [0.0, 4.54, 13.52], [-6.09, 0.0, 13.52], [-6.09, 2.9, 13.52], [-6.09, 1.25, 15.55], [0.0, 0.0, 15.55], [0.0, 2.9, 15.55], [0.0, 4.54, 17.58], [-6.09, 0.0, 17.58], [-6.09, 2.9, 17.58], [-6.08, 1.26, 19.66], [-8.08, 0.02, 19.64], [-0.03, 2.9, 19.56], [-8.09, 4.59, 21.68], [-5.99, 0.06, 21.87], [-6.16, 3.0, 21.5], [-6.38, 1.3, 23.98], [-0.1, 0.11, 23.6], [-0.03, 2.83, 23.41], [-2.93, 1.54, 46.34], [-1.22, 4.56, 45.54], [-2.63, 5.55, 46.1], [-1.93, 2.81, 45.59], [-7.73, 5.11, 45.83], [-4.61, 1.33, 45.62], [-5.24, 4.16, 45.22], [-4.11, 5.46, 44.95], [-5.03, 2.58, 44.37], [-1.97, 2.63, 43.69], [-6.92, 4.5, 44.35], [-6.68, 2.75, 43.62], [-1.12, 4.22, 43.57], [-3.65, 5.55, 43.16], [-3.68, 2.6, 43.13], [-1.07, 1.22, 43.09], [-6.56, 5.69, 42.95], [-7.45, 1.47, 42.6], [-1.93, 5.5, 42.56], [-5.03, 5.48, 41.99], [-3.98, 2.58, 41.35], [-4.94, 1.14, 40.9], [-4.93, 4.05, 40.88], [-7.69, 1.81, 40.79], [-1.87, 5.62, 40.72], [-2.43, 2.74, 40.4], [-1.22, 1.42, 40.09], [-6.28, 1.42, 39.68], [-2.23, 4.32, 39.5], [-5.28, 4.32, 39.09], [-6.49, 5.63, 38.78], [-5.93, 2.73, 38.46], [-3.63, 4.71, 38.39], [-0.88, 1.14, 38.3], [-0.88, 4.04, 38.28], [-8.02, 5.48, 37.8], [-0.97, 2.57, 37.2], [-6.0, 2.57, 36.63], [-3.41, 4.33, 36.61], [-2.55, 2.74, 36.31], [-5.11, 4.04, 36.02], [-7.71, 5.48, 35.99], [-7.71, 2.59, 35.99], [-5.11, 1.15, 35.97], [-2.56, 5.63, 35.67], [-3.41, 1.43, 35.37], [-6.0, 5.47, 35.35], [-0.97, 5.47, 34.79], [-8.02, 2.58, 34.19], [-0.88, 1.14, 33.7], [-0.87, 4.05, 33.68], [-3.63, 1.81, 33.59], [-5.93, 5.62, 33.53], [-6.49, 2.74, 33.2], [-5.28, 1.42, 32.9], [-2.23, 1.42, 32.49], [-6.28, 4.32, 32.31], [-1.22, 4.32, 31.89], [-2.43, 5.63, 31.58], [-1.88, 2.73, 31.26], [-7.69, 4.71, 31.2], [-4.93, 1.14, 31.11], [-4.94, 4.04, 31.09], [-3.98, 5.48, 30.63], [-5.02, 2.58, 30.0], [-1.93, 2.61, 29.43], [-7.45, 4.38, 29.39], [-6.54, 2.81, 29.0], [-1.06, 4.12, 28.87], [-3.67, 5.48, 28.86], [-3.64, 2.6, 28.81], [-1.09, 1.33, 28.44], [-6.64, 5.66, 28.4], [-6.93, 1.57, 27.68], [-1.98, 5.51, 28.23], [-5.02, 5.45, 27.61], [-4.1, 2.57, 27.02], [-5.24, 1.24, 26.69], [-4.7, 4.19, 26.36], [-7.73, 1.99, 26.12], [-2.05, 5.75, 26.41], [-2.62, 2.74, 25.87], [-1.28, 1.69, 26.54], [-3.07, 4.56, 25.5]], "largest_force_eV_per_A": 0.046}, "notes_on_the_results": {"warnings": ["Alone, the slab of Ge₃N₄ has states deep in its gap, as a face that isn't fully reconstructed does. Its bare levels, the dipole and the work may therefore be far from a real surface's, and so may the line-up where the crystals hardly bond."]}, "run_times": ["structure search with the learned potential PET-MAD and D3 (138 atoms): 358 s on 16 vCPUs (AMD EPYC).", "r²SCAN+rVV10 potentials and edges of a bulk crystal in our DFT code, 2 runs (6 to 28 atoms): 4 to 26 s each on 16 vCPUs (AMD EPYC).", "HSE06 band edges of a bulk crystal in our DFT code (6 atoms): 8 s on 16 vCPUs (AMD EPYC).", "HSE06 band edges of a bulk crystal in our DFT code (28 atoms): 16 s on 60 vCPUs (AMD EPYC).", "r²SCAN+rVV10 relaxation of a slab in our DFT code, 3 runs (54 to 138 atoms): 56 to 1,460 s each on 16 vCPUs (AMD EPYC, Intel Xeon).", "r²SCAN+rVV10 single point of a slab in our DFT code, 3 runs (54 to 138 atoms): 25 to 135 s each on 16 vCPUs (AMD EPYC)."]}